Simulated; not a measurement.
{"reaction": "HfCl4 + cyclo[OSiH2OSiH2] → Hf(OSiH2OSiH2Cl)Cl3", "site": "cyclo[OSiH2OSiH2] stands for a siloxane ring of two Si. The surface is silica.", "what": "Exchange, which opens the ring. It breaks Hf–Cl and Si–O, and makes Hf–O and Si–Cl.", "about": "In area-selective deposition, unwanted growth often starts at a few sites or flaws of the surface that should stay bare. This is one first reaction at such a site, of a precursor, a fragment of one, an inhibitor, a co-reactant or a by-product. The second reactant is a small molecule that stands for one site of a surface, and its other groups only cap the bonds that would go on into the solid. It's free in the gas, so it lacks the solid's stiffness, crowding and neighbouring sites, and a cap that bends round and binds can set a value or a trend. Each molecule is taken as a monomer, though some dimerise, as many of Al's do. The entropies and rates are those of two free molecules, so they don't give a chance of sticking to a surface. The reaction was listed by rule, so the same pair may react faster in another way, and its molecules may never have been made. A complex may be held by a cap, and needn't be the lowest. Formulas show which atoms were joined at the start, and no multiple bonds.", "method": {"program": "PySCF 2.15.1, in Gaussian basis sets with density fitting. Elements beyond Kr have scalar-relativistic core potentials, and lighter ones no relativity.", "search": "The learned potential OrbMol-v2 searched each molecule's shapes, conformers and spins. It sought the path from random guesses with the bonds half made, and by drawing the free molecules together, and followed each saddle down on both sides. Isomers of one complex are taken to interconvert freely.", "structures": "The lowest few forms of each molecule and the lowest path's saddles were relaxed in ωB97X-D3(BJ), in def2-TZVP with def2-SVP on C and H. So were that path's intermediates, and the reactants' complex and the deepest one where the potential binds them by over 34 kJ/mol, in one whole spin. That functional also gave the harmonic vibrations (by finite differences), the dipoles, the Mayer bond orders and the Hirshfeld charges, whose free atoms are spherical, spin-restricted Hartree–Fock ones.", "energies": "Single points on those structures in def2-TZVPD, with no counterpoise correction. ωB97M-V is the main method, and each molecule has the spin that is lowest in it. Open shells are unrestricted, and so is a singlet saddle, pair's complex or molecule with a partly filled d shell, where ωB97X-D3(BJ) finds that lower. Those states were tested for stability only in that functional, from which the others start. The d⁰ molecules of Cr, Ru and Os were tested too, unless a doubt says otherwise, but are taken as open shells only where all four functionals prefer that by 8 kJ/mol or more, since exact exchange favours it. Other singlet molecules are restricted and untested. r²SCAN has no exact exchange, and usually puts barriers too low. Spin–orbit coupling is left out, but for the levels of free O, OH and halogen atoms, which are from separate first-order PBE0 runs in our DFT code.", "CCSD(T)": "On restricted Hartree–Fock orbitals with a frozen core, in def2-TZVPP, plus MP2's change on going to def2-QZVPP. It isn't extrapolated to a complete basis. Transition metals' outer s and p shells, and the d shells of Ga to Br and In to I, are correlated in these valence bases with no counterpoise correction, which overbinds their saddles and complexes (by up to 26 kJ/mol, or 39%, in a few tests in MP2).", "thermal_terms": "Ideal gases at 1 bar, of rigid rotors with unscaled harmonic vibrations, each in one conformer. The entropy of modes under about 100 cm⁻¹ is damped by Grimme's formula. All the methods share these terms.", "rates": "Transition-state theory from the free reactants over each saddle, with Eckart's tunnelling. That is in series with their meeting, as hard spheres 5 Å across, and with the products' parting, by detailed balance with such a meeting (or for a single product, with its falling apart at kT/h). They're forward rates, in the limit of high pressure, with any complex in a steady state. An error of 10 kJ/mol changes one eightfold at 300 °C. The shared entropies' error can be tenfold too, and isn't in the spread."}, "known_errors": ["Against measurements on small molecules, ωB97M-V missed three of our five marks. Its reaction enthalpies are off by 7 kJ/mol on average (8%) in 27 cases with no transition metal, which passed, and by 20 (24%) in 14 with one, which missed. Its 16 rates of abstraction are off threefold on average, which passed. Its 12 other rates are off twentyfold, and their changes between like cases by 106%, which missed. The worst are its only two of transition metals: Ti(NMe2)4 with NH3 is ten million times too slow, for no known reason, and Fe(CO)4 with H2, which changes spin, 20,000 times too fast. Its 20 activation energies are off by 7 kJ/mol (42%), which missed. In that order CCSD(T), which lacks that Ti case, is off by 6%, 16%, elevenfold, eightfold and 21%. Four more cases have no calculated rate. Nearly all the rates are of silanes and germanes, and none is of Mo, W, Ru, Rh or Ir, nor of an exchange between centres, a silylation, an addition to an oxo or a transfer of O.", "In 47 random cases with a rate, most of them small, a separate search from other random starts gave one over ten times higher in 1 (2%), by 300,000 times, and over ten times lower in 2.", "DFT refines only the potential's lowest saddle for a stage, unless that fails. ", "No site's model was checked against a measurement on a surface. So a small difference between two sites may be chance."], "molecules": {"HfCl4": {"spin": "singlet", "reacting_bonds": ["Hf–Cl 2.31 Å, order 1.17"], "charges_e": ["Hf +0.66"], "dipole_D": 0.0, "symmetry_number": 12}, "cyclo[OSiH2OSiH2]": {"spin": "singlet", "reacting_bonds": ["Si–O 1.68 Å, order 1.06"], "charges_e": ["Si +0.50"], "dipole_D": 0.0, "symmetry_number": 4}, "Hf(OSiH2OSiH2Cl)Cl3": {"spin": "singlet", "reacting_bonds": ["Hf–O 1.92 Å, order 1.04", "Si–Cl 2.09 Å, order 0.99"], "charges_e": ["Hf +0.66", "Si +0.45"], "dipole_D": 4.36, "symmetry_number": 1}}, "the_parted_bond_in_the_product": "Hf–Cl 2.95 Å, order 0.22", "reaction_enthalpy_at_298_K_kJ_mol": {"ωB97M-V": -135.5, "PW6B95-D3(BJ)": -130.3, "PBE0-D3(BJ)": -132.1, "r²SCAN-D4": -131.4, "CCSD(T)": -136.1, "range": "5.8 kJ/mol, 4% of their mean size", "signs": "agree"}, "of_which_zero_point_kJ_mol": 3.7, "reaction_entropy_at_298_K_J_mol_K": -135.3, "ωB97M-V_reaction_free_energy_at_1_bar_kJ_mol": {"100 °C": -83.9, "200 °C": -68.9, "300 °C": -53.9, "400 °C": -38.9}, "paths": [{"whole_spin": "singlet", "tries": 192, "path": "The lowest found. A lower one may exist.", "stages": [{"saddle_between": "the reactants' complex and the product, by descents in DFT", "imaginary_mode_cm-1": "153i", "enthalpy_over_the_free_reactants_at_298_K_kJ_mol": {"ωB97M-V": -49.0, "PW6B95-D3(BJ)": -48.5, "PBE0-D3(BJ)": -48.8, "r²SCAN-D4": -45.6, "CCSD(T)": -47.6, "range": "3.4 kJ/mol, 7% of their mean size", "signs": "agree"}, "of_which_zero_point_kJ_mol": 3.4, "entropy_at_298_K_J_mol_K": -154.0, "parting": ["Hf–Cl 2.60 Å, order 0.48", "Si–O 1.99 Å, order 0.49"], "forming": ["Hf–O 2.04 Å, order 0.67", "Si–Cl 2.28 Å, order 0.71"], "charge_on_the_first_reactants_atoms_e": 0.02, "structure_Å": "Hf 0.00 0.00 0.00; Cl -0.14 2.14 0.91; Cl -2.28 -0.57 0.04; Cl 0.97 -1.57 1.41; Cl 2.27 0.70 -1.06; O 0.01 -0.46 -1.99; Si -0.88 -0.36 -3.41; H -1.81 0.78 -3.40; H -1.54 -1.64 -3.73; O 0.51 -0.09 -4.24; Si 1.69 -0.27 -3.04; H 2.78 0.50 -3.67; H 2.09 -1.67 -2.80"}], "lowest_complexes_found": [{"what": "the reactants' complex", "enthalpy_over_the_free_reactants_at_298_K_kJ_mol": {"ωB97M-V": -90.3, "PW6B95-D3(BJ)": -86.9, "PBE0-D3(BJ)": -83.8, "r²SCAN-D4": -81.1, "range": "9.2 kJ/mol, 11% of their mean size", "signs": "agree"}, "entropy_at_298_K_J_mol_K": -144.5, "parting": ["Hf–Cl 2.39 Å, order 0.96", "Si–O 1.72 Å, order 0.82"], "forming": ["Hf–O 2.19 Å, order 0.41", "Si–Cl 3.19 Å, order 0.09"], "charge_on_the_first_reactants_atoms_e": -0.14}]}], "rates": {"°C": [100, 200, 300, 400], "log10_rate_constant_cm3_per_molecule_and_s": {"ωB97M-V": [-9.6, -9.6, -10.0, -10.4], "PW6B95-D3(BJ)": [-9.6, -9.7, -10.0, -10.5], "PBE0-D3(BJ)": [-9.6, -9.6, -10.0, -10.5], "r²SCAN-D4": [-9.6, -9.8, -10.2, -10.7], "CCSD(T)": [-9.6, -9.7, -10.1, -10.5], "range": [0.0, 0.2, 0.2, 0.3]}, "ωB97M-V_log10_chance_per_collision": [0.0, -0.1, -0.5, -1.0], "ωB97M-V_limited_at_300_°C_by": "a saddle", "ωB97M-V_tunnelling_factor_at_the_highest_saddle": [1.0, 1.0, 1.0, 1.0]}, "doubts": ["Some of these results are doubtful; see the notes after them."], "notes_on_the_results": {"doubts": ["In the product the new group has bent back and binds the metal again (Hf–Cl 2.95 Å, order 0.22), which lowers its enthalpy and entropy. A surface may not allow that, unless it's by a neighbouring group of the site itself.", "Its highest saddle lies below the free reactants in electronic energy, where transition-state theory overstates the rate. No barrier was sought on the way into the complex before it."]}, "run_times": ["search over shapes, conformers and spins, with the learned potential OrbMol-v2, 3 runs (5 to 13 atoms): 16 to 50 s each on 4 vCPUs (AMD EPYC).", "ωB97X-D3(BJ) relaxations and vibrations, and single points in four functionals, in PySCF, 2 runs (5 to 8 atoms): 87 to 181 s each on 8 vCPUs (AMD EPYC).", "ωB97X-D3(BJ) relaxations and vibrations, and single points in four functionals, in PySCF (13 atoms): 1,800 s on 16 vCPUs (Intel Xeon).", "search for a reaction's path, with the learned potential OrbMol-v2, 2 runs (13 atoms): 229 to 302 s each on 16 vCPUs (AMD EPYC, Intel Xeon).", "ωB97X-D3(BJ) saddle search and vibrations, and single points in four functionals, in PySCF (13 atoms): 3,226 s on 16 vCPUs (Intel Xeon).", "ωB97X-D3(BJ) relaxation of a complex, its vibrations, and single points in four functionals, in PySCF (13 atoms): 1,260 s on 16 vCPUs (AMD EPYC).", "CCSD(T) in a triple-zeta basis, and MP2 in that and a quadruple-zeta one, in PySCF, 2 runs (13 atoms): 4,201 to 4,784 s each on 32 vCPUs (Intel Xeon).", "CCSD(T) in a triple-zeta basis, and MP2 in that and a quadruple-zeta one, in PySCF, 2 runs (5 to 8 atoms): 163 to 256 s each on 8 vCPUs (AMD EPYC)."]}